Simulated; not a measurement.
{"formula": "Fe9Ge", "space_group": "C2/m", "property": "magnetocrystalline anisotropy and orbital moments", "method": {"name": "r²SCAN with spin–orbit coupling, in the projected form, by second variation, summed by tetrahedra, without the spins' canting", "program": "dft", "known_error": "On 20 ferromagnetic metals in our tests, given their measured structures and orders, it had the measured easy direction for 16 and the anisotropy constant within a factor of two for 10, but another order can reverse its sign. r²SCAN has no unique form for spins that can tilt. On 60 random magnets with small cells, in the DFT code but with smearing, older PAW data and coarser k-meshes, the spin–orbit part in its multicollinear form, which we trust less, differed from the projected form's by a median of 21%, and had the other sign for 6."}, "notes": ["The anisotropy field is 2K/M, the magnetic hardness is √(K/μ₀M²), and the bound on the energy product is for a coercivity as large as that field.", "The anisotropy is for 0 K, and includes the dipolar energy. We haven't tested the orbital moments against measurements.", "An element's sites are numbered as they come in the structure.", "The remaining notes are on the crystal's structure and ground state.", "r²SCAN can give a metal moments that are too large, or that the real one lacks, and can choose the wrong order."], "values": {"anisotropy_constant_MJ_per_m3": 0.17, "anisotropy_energy_meV_per_magnetic_atom": 0.014, "easy_axis": "[0.04 0 1]", "hard_axis": "b", "direction_is_clear_of_the_k_point_error": true, "anisotropy_field_T": 0.19, "magnetic_hardness_parameter": 0.2, "bound_on_the_energy_product_kJ_per_m3": 309, "spin_magnetisation_T": 2.27, "orbital_moments_μB": {"spins along [0.04 0 1]": {"Fe1": 0.052, "Fe2": 0.048, "Fe3": 0.049, "Fe4": 0.053, "Fe5": 0.048}, "spins along [1 0 0.46]": {"Fe1": 0.048, "Fe2": 0.048, "Fe3": 0.05, "Fe4": 0.052, "Fe5": 0.046}}}, "structure": {"cell": {"a": 12.191, "b": 4.045, "c": 4.975, "beta": 105.83}, "sites": [["Fe", "2a", 0, 0, 0], ["Fe", "4i", 0.1991, 0, 0.3002], ["Fe", "4i", 0.2025, 0, 0.8045], ["Fe", "4i", 0.3975, 0, 0.6063], ["Fe", "4i", 0.4013, 0, 0.1068], ["Ge", "2c", 0, 0, 0.5]], "relaxed_in": "r²SCAN", "starting_structure": "a guess, made by putting other elements into another crystal's structure, and relaxing or resizing it with learned potentials"}, "ground_state": {"method": "r²SCAN", "program": "dft", "energy_above_hull_meV_per_atom": 0, "magnetic_order": "ferromagnetic"}, "notes_on_the_results": {"notes": ["Spin–orbit coupling is added to the collinear state by second variation. In r²SCAN the spin moments within atomic spheres are Fe1 2.64, Fe2 2.72, Fe3 2.74, Fe4 2.62, Fe5 2.70, Ge −0.11 μB.", "The easiest direction is [0.04 0 1]. Spins along [1 0 0.46] cost 0.0138 meV per magnetic atom more, and along b, the hardest, 0.0187. The barrier between the first two is K = 0.168 MJ/m³, to within about 0.022 from the k-points and how they are summed.", "In meV per magnetic atom, the energy along [1 0 0.46] less that along [0.04 0 1] is made of +0.0099 from spin–orbit coupling in second variation with smearing, +0.0036 from removing the smearing and +0.0003 from the dipolar fields between the atoms (without a sample's shape). Half the change in each element's spin–orbit energy is Fe +0.0093, Ge +0.0004. That splits what two elements cause together equally between them, and would add up to the first part if second order were exact.", "Orbital moments are means over a site's atoms, projected on orthogonalised (Löwdin) atomic orbitals, in second variation, and positive where parallel to the atom's spin.", "The dipolar part is summed over the spin density of the run without spin–orbit coupling. It leaves out each atom's field on itself, taking an atom to be all the points that lie nearest to it.", "In its projected form, r²SCAN sees the spin density only along the direction that is being tested, so a tilt of the spins away from that direction has no exchange field. Symmetry lets the spins cant when they lie along some of these directions. The projected form leaves out the energy of that canting, which can exceed the whole anisotropy, and reverse its sign.", "The finest k-mesh has 2,880 points. The directions' energies are summed on it by tetrahedra, which have no smearing but converge more slowly with the k-mesh. The density, the spin and orbital moments and the elements' shares have a Gaussian smearing of 0.1 eV. The PAW data and the cutoff, of 561 eV, are the defaults of the DFT code."]}, "run_times": {"this_property": ["r²SCAN single point (10 atoms, 360 k-points, spin-polarised): 17 s on 8 vCPUs (AMD EPYC).", "NumPy and SciPy, dipolar sum over the spin density: 2 s on 8 vCPUs (AMD EPYC).", "r²SCAN single point with force-theorem magnetic anisotropy, continued from the converged state (10 atoms, 360 k-points, 2,880-point k-mesh for the non-self-consistent bands, spin-polarised): 3.6 min on 8 vCPUs (AMD EPYC).", "Together these used 31 vCPU-minutes."]}}